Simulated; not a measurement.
{"title": "Diffusion of Cd through ZrN, as an interstitial", "series": ["Cd in conducting nitrides, between the sites", "Guests in ZrN, between the sites"], "method": "Plane-wave PAW DFT in our DFT code, in a neutral periodic cell of the ideal crystal, of fixed size, at 0 K, with no zero-point energy or spin–orbit coupling. The learned potential PET-OMat-S 1.0 proposed starting structures, and gives none of the values. r²SCAN relaxed them with quicker settings: a 2×2×2 k-mesh, a smearing of 0.2 eV, coarser grids, larger cores for a host's late metals, and plane waves that fade out around 390 eV. r²SCAN's energies are single points at those structures, on a 6×6×6 mesh (interpolated from a coarser one) with that cutoff at 510 eV and a search for lower electronic and magnetic states, and are extrapolated from a smearing of 0.1 eV to none. PBEsol, RPBE and optB86b-vdW gave single points on the coarse mesh, with spin only where r²SCAN has moments and with those structures stretched to each one's own lattice, and take r²SCAN's correction for the mesh.", "search": "The potential found 10 forms and tried 56 paths between them. r²SCAN then made 12 relaxations, screened the saddles that could matter by single points, and made 2 climbing-image elastic bands, from bent starts. No saddle's vibrations were calculated. The search lets the guest push out a host atom that stays near, but adds no other defect to the ideal crystal. This is diffusion through the perfect lattice, while in a real film grain boundaries are often much faster.", "definitions": "The migration barrier is the highest saddle of the lowest path found on which the guest can travel without end, over the defect's lowest form. The highest saddle over the guest's own element is the solution energy plus the barrier. The guest comes from hexagonal close-packed Cd. A relaxation volume is by how much the defect would swell a free crystal, and directions are on the conventional cell's three axes.", "known_errors": "Interstitials' barriers in compounds haven't been checked against measurements. In tests, a final mesh 1.6 times as dense moved 9 barriers by 0.01 eV on average (0.4% of their size, and 0.03 eV at most), and 21 vacancies' formation energies by 0.03 eV on average (1.4% of their size, and 0.13 eV at most). Cells of twice the size moved 14 barriers by 0.09 eV on average (3.0% of their size, and 0.39 eV at most), and 12 vacancies' formation energies by 0.07 eV on average (2.3% of their size, and 0.29 eV at most). VASP in our DFT code's place moved 7 barriers by 0.01 eV on average (0.3% of their size, and 0.02 eV at most), and 4 vacancies' formation energies by 0.01 eV on average (0.3% of their size, and 0.02 eV at most). The search can miss a lower path or form. Of 53 routes that a test searched again, twice as hard and with other potentials, 4 ended with a saddle or a resting form over 0.1 eV lower, and 2 with one that much higher, by up to 23% of the barrier. ", "host": {"name": "ZrN", "structure": "rock salt", "space_group": "Fm-3m (225)", "r²SCAN lattice constants, Å": [4.586, 4.586, 4.586], "r²SCAN bulk modulus, GPa": 262, "supercell": "128 sites, at least 12.97 Å from their images", "formation energy, eV per atom": {"r²SCAN": -1.94, "PBEsol": -1.94, "RPBE": -1.54, "optB86b-vdW": -1.95}, "r²SCAN mean Bader charges, e": {"Zr": 1.98, "N": -1.98}, "r²SCAN chemical potentials, in eV from the pure elements'": {"Zr-rich (where N vacancies cost nothing)": {"Zr": -0.4, "N": -3.48}, "N-rich (where Zr vacancies cost nothing)": {"Zr": -2.62, "N": -1.26}}}, "values": {"migration barrier, eV": {"r²SCAN": 2.12, "PBEsol": 2.1, "RPBE": 2.06, "optB86b-vdW": 2.13}, "solution energy, eV": {"r²SCAN": 11.6, "PBEsol": 11.55, "RPBE": 11.23, "optB86b-vdW": 11.43}, "highest saddle over the guest's own element, eV": {"r²SCAN": 13.73, "PBEsol": 13.65, "RPBE": 13.29, "optB86b-vdW": 13.55}, "directions": "That barrier is for travel in all three dimensions.", "with the guest never resting on a host atom's site": {"lowest such form over the lowest of all, eV": {"r²SCAN": 1.31, "PBEsol": 1.29, "RPBE": 1.34, "optB86b-vdW": 1.36}, "migration barrier from that form, eV": {"r²SCAN": 0.81, "PBEsol": 0.81, "RPBE": 0.72, "optB86b-vdW": 0.77}}, "agreement": "r²SCAN, PBEsol, RPBE and optB86b-vdW put the migration barrier from 2.06 to 2.13 eV, a spread of 3% of r²SCAN's value."}, "rates": {"about": "Each is log₁₀ of a rate in s⁻¹, as ν exp(−E/kT) with that functional's energy. ν is 2.6 THz, the frequency in a sine-shaped well of the limiting hop's r²SCAN height, length and mass. That leaves out the entropy and the number of equivalent hops, which can add two or more decades, and an error of 0.1 eV is 0.75 decades at 400 °C.", "one interstitial's passages over the highest saddle": {"100 °C": {"r²SCAN": -16.3, "PBEsol": -16.0, "RPBE": -15.4, "optB86b-vdW": -16.3}, "400 °C": {"r²SCAN": -3.5, "PBEsol": -3.3, "RPBE": -3.0, "optB86b-vdW": -3.5}, "800 °C": {"r²SCAN": 2.4, "PBEsol": 2.5, "RPBE": 2.7, "optB86b-vdW": 2.4}}}, "the lowest form, in r²SCAN": {"form": "The guest is on a site of N, 0.18 Å from its centre. An atom of N (2.1 Å from the guest) lies off the sites, 2.04 Å from an atom of Zr.", "guest's nearest atoms' distances, Å": {"N": [2.05], "Zr": [2.49, 2.49, 2.49, 2.61, 2.61, 2.61]}, "guest's Bader charge, e": -0.8, "guest's Bader volume, Å³": 18.2, "guest's moment, μB": 0.0, "relaxation volume, Å³": 28.8, "atoms around the guest (x y z from it, Å)": "N -1.18 -1.19 1.18; Zr -0.11 2.49 0.11; Zr 2.49 -0.11 0.11; Zr -0.11 -0.11 -2.49; Zr -2.61 -0.11 0.10; Zr -0.11 -2.61 0.10; Zr -0.10 -0.10 2.61; N 2.23 2.23 0.10; N -0.10 2.23 -2.23; N 2.23 -0.10 -2.23; N 2.21 -0.11 2.44; N -0.11 2.21 2.44; N -0.10 -2.44 -2.22; N -2.44 -0.10 -2.22; N 2.22 -2.44 0.10; N -2.44 2.22 0.10"}, "the highest saddle, in r²SCAN": {"on a hop in which": "the guest moves 2.27 Å", "guest's nearest atoms' distances, Å": {"N": [2.0, 2.0], "Zr": [2.36, 2.36]}, "guest's Bader charge, e": 0.51, "guest's Bader volume, Å³": 12.8, "guest's moment, μB": 0.0, "relaxation volume, Å³": 28.7, "atoms around the guest (x y z from it, Å)": "N -1.41 1.41 0.00; N 1.41 -1.41 0.00; Zr -1.67 -1.67 0.00; Zr 1.67 1.67 0.00; N -1.19 -1.20 -2.22; N 1.20 1.19 2.22; N 1.20 1.20 -2.23; N -1.19 -1.20 2.23; Zr -1.19 1.18 -2.34; Zr 1.18 -1.19 -2.34; Zr -1.18 1.19 2.34; Zr 1.19 -1.18 2.34"}, "path": {"about": "Energies here are r²SCAN's with the quicker settings, over form A, which is the lowest with the final ones. These hops can be repeated without end, and each round advances the guest by 1.62 Å along [1 0 -1] on average.", "forms": {"A": {"energy, eV": 0.0, "form": "The guest is on a site of N, 0.18 Å from its centre. An atom of N (2.1 Å from the guest) lies off the sites, 2.04 Å from an atom of Zr."}, "B": {"energy, eV": 1.3, "form": "The guest lies off the sites, 1.97 Å from the nearest."}}, "hops": [{"from": "B", "to": "B", "in which": "the guest moves 2.27 Å", "top, eV": 2.11}]}, "run_times": ["r²SCAN relaxation of the perfect supercell, in our DFT code (128 atoms): 57 s on 16 vCPUs (AMD EPYC).", "r²SCAN single points at the full cutoff, on the fine mesh with a search for lower electronic states, and on the coarse mesh, in our DFT code (128 atoms): 1,172 s on 16 vCPUs (Intel Xeon).", "single points in PBEsol, RPBE, optB86b-vdW, in our DFT code (128 atoms): 121 s on 8 vCPUs (AMD EPYC).", "relaxations of a reference crystal or molecule in each functional, in our DFT code, 8 runs (2 atoms): 6 to 19 s each on 8 vCPUs (AMD EPYC).", "a search for forms and paths with the learned potential PET-OMat-S 1.0, which only proposes structures (129 atoms): 1,006 s on 8 vCPUs (AMD EPYC).", "a stretch of the search for the lowest path, which is many r²SCAN relaxations and elastic bands, in our DFT code (129 atoms): 117 s on one H100.", "r²SCAN single points at the full cutoff, on the fine mesh with a search for lower electronic states, and on the coarse mesh, in our DFT code, 3 runs (129 atoms): 34 to 44 s each on one H100.", "single points in PBEsol, RPBE, optB86b-vdW, in our DFT code (129 atoms): 21 s on one H100."]}